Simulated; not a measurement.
{"formula": "PdBr3", "space_group": "C2/c", "property": "orbital make-up of the electronic states", "method": {"name": "r²SCAN+rVV10, with Löwdin's projections of the states", "program": "our DFT code", "known_error": "In our tests on 61 crystals, our DFT code and VASP agreed within 0.05 eV on a centre and 1 point on a share nine times in ten, but another choice of orbitals often changes a share by 10 to 60% of itself, and typically moves a centre by 0.1 eV, or by 0.3 for an early metal's d and 0.7 for a metal's p."}, "notes": ["Our DFT code projects the states on free atoms' orbitals, made orthogonal by Löwdin's method, and our own script averages over energy, so counts and shares are approximate.", "A shell's centre is the mean energy of the middle 80% of its filled states, over all its element's atoms, and its marks are the means around their 10% and 90% points. Its count includes its share of the bonds, so a formally empty shell has one too.", "Energies are from the valence-band top, and states are counted down to −12 eV, or −17 for Br 4p. A shell may have gaps between its marks, so its centre is a mean and needn't be a level. Weight in a distant band can pull a mark far out, and the centre too.", "The shares of the highest filled and the lowest empty state are means over any states that are degenerate with them. Those within 0.3 eV can differ, since a flatter band nearby can outweigh that state.", "The rest of the states lies in shells that aren't named, such as most elements' outer s, or in no orbital, as between the atoms. Most metals' empty p shells aren't projected on, so their neighbours' counts and shares take in part of that weight.", "These states are calculated without spin–orbit coupling, which would split Br 4p."], "caution": "The crystal's structure or ground state is in some doubt; see the notes after the results.", "structure": {"cell": {"a": 6.276, "b": 11.047, "c": 12.227, "beta": 100.75}, "sites": [["Pd", "4c", 0.25, 0.25, 0], ["Pd", "4e", 0, 0.5885, 0.25], ["Br", "8f", 0.1111, 0.2484, 0.6203], ["Br", "8f", 0.1312, 0.4287, 0.1367], ["Br", "8f", 0.1417, 0.0929, 0.1227]], "relaxed_in": "r²SCAN+rVV10", "starting_structure": "a guess, made by putting other elements into another crystal's structure, and relaxing or resizing it with learned potentials"}, "values": {"filled_shells": {"Pd 4d": {"electrons_per_atom": 8.7, "centre_eV": -3.05, "lower_mark_eV": -4.9, "upper_mark_eV": -0.8}, "Br 4p": {"electrons_per_atom": 5.2, "centre_eV": -2.34, "lower_mark_eV": -4.8, "upper_mark_eV": -0.4}}, "shares_within_0.3_eV_of_the_valence_band_top_percent": {"Br 4p": 81, "Pd 4d": 17, "the rest": 2}, "shares_within_0.3_eV_of_the_conduction_band_bottom_percent": {"Br 4p": 61, "Pd 4d": 35, "the rest": 4}, "shares_of_the_highest_filled_state_percent": {"Br 4p": 87, "Pd 4d": 12}, "shares_of_the_lowest_empty_state_percent": {"Br 4p": 58, "Pd 4d": 38, "the rest": 4}}, "ground_state": {"method": "r²SCAN+rVV10", "program": "our DFT code", "energy_above_hull_meV_per_atom": 0, "magnetic_order": "none"}, "notes_on_the_results": {"notes": ["The remaining notes are on the crystal's structure and ground state.", "In r²SCAN+rVV10, a gap as narrow as this crystal's is often half the real one, or less."]}, "run_times": {"this_property": ["Our DFT code, r²SCAN+rVV10 single point with density of states (16 atoms, 108 k-points, 605-point k-mesh for the density of states): 56 s on 16 vCPUs (Intel Xeon)."]}}